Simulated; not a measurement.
{"series": "Adsorption of NHx on Si(100)-(2×1), with one NH₂ and one H on each dimer, and every NH₂ on the same side of the row", "what_changes": "the number of H", "about": "These values are gathered from the members' own records, and the series may have further members that aren't given here. A pair of members is compared in the methods that have both. The methods disagree on it if two put it in opposite orders, each by more than any stated margin, and it's otherwise too close to tell if one is within that margin. Signs are counted likewise. A percentage is null where the mean size is within the margin. Agreement between methods doesn't show that they're right.", "quantities": [{"quantity": "adsorption energy, in eV", "methods_and_checks": ["Plane-wave PAW DFT, with one adsorbate in a periodic slab's cell. A learned potential proposed the poses, r²SCAN+rVV10 relaxed the best, and the other functionals took its lowest structure, which they relaxed again on metals and left as it was elsewhere, so another form may be lower in them. Each value is for the lowest structure found in which the adsorbate stays whole, counted from the clean slab and the free adsorbate, and is negative for binding. A member that reacted in every start, or in effect in its lowest structure, is missing. Reactions weren't searched for and no barrier was calculated, so a member with no remark on a lower product may be only metastable too. Members can also differ in their cell, as each one's coverage shows, and unlike surfaces in their slab's thickness and in how fully they're ended."], "members": [{"member": "N", "note": "0.8 per nm²; N bonded to the surface's Si at 1.65 Å, with 1 Si–Si bond of the slab opened, reaching below the outermost atoms; its class is unchecked against measurements; its own record has a doubt", "r²SCAN+rVV10": -5.0, "rev-vdW-DF2": -5.3, "RPBE-D3": -5.0, "HSE06-D3": -4.8}, {"member": "NH2", "note": "0.8 per nm²; N bonded to the surface's Si at 1.73 Å, with 1 Si–Si bond of the slab opened; the search also met a lower product of a reaction, at -2.37 eV in r²SCAN+rVV10; that product may have a partly filled band, so its energy may depend more than usual on the coverage; its class is unchecked against measurements; its own record has a doubt", "r²SCAN+rVV10": -1.8, "rev-vdW-DF2": -1.9, "RPBE-D3": -1.73, "HSE06-D3": -1.86, "ωB97M-V": -1.84}, {"member": "NH3", "note": "0.8 per nm²; hydrogen-bonded; its class is unchecked against measurements", "r²SCAN+rVV10": -0.41, "rev-vdW-DF2": -0.4, "RPBE-D3": -0.39, "HSE06-D3": -0.43, "ωB97M-V": -0.38}], "agreement": {"margin": 0.05, "all methods": {"on_each_member's_sign": {"agree": 3, "disagree": 0}, "on_each_pair's_order": {"agree": 3, "disagree": 0}}, "rev-vdW-DF2 against r²SCAN+rVV10": {"on_each_member's_sign": {"agree": 3, "disagree": 0}, "on_each_pair's_order": {"agree": 3, "disagree": 0}, "mean_difference": -0.13, "mean_absolute_difference_as_percent_of_the_mean_size": 5.7, "mean_absolute_difference_in_changes_between_members_as_percent_of_their_mean_size": 6.8}, "RPBE-D3 against r²SCAN+rVV10": {"on_each_member's_sign": {"agree": 3, "disagree": 0}, "on_each_pair's_order": {"agree": 3, "disagree": 0}, "mean_difference": 0.03, "mean_absolute_difference_as_percent_of_the_mean_size": 1.2, "mean_absolute_difference_in_changes_between_members_as_percent_of_their_mean_size": 1.5}, "HSE06-D3 against r²SCAN+rVV10": {"on_each_member's_sign": {"agree": 3, "disagree": 0}, "on_each_pair's_order": {"agree": 3, "disagree": 0}, "mean_difference": 0.04, "mean_absolute_difference_as_percent_of_the_mean_size": 3.9, "mean_absolute_difference_in_changes_between_members_as_percent_of_their_mean_size": 5.7}, "ωB97M-V against r²SCAN+rVV10": {"on_each_member's_sign": {"agree": 2, "disagree": 0}, "on_each_pair's_order": {"agree": 1, "disagree": 0}, "mean_difference": -0.005, "mean_absolute_difference_as_percent_of_the_mean_size": 3.2, "mean_absolute_difference_in_changes_between_members_as_percent_of_their_mean_size": 5.0}}}]}